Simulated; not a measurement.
{"reaction": "SiCl3(CH2CH2CH3) + cyclo[NHSiH2NHSiH2] → SiCl2(CH2CH2CH3)(NHSiH2NHSiH2Cl)", "site": "cyclo[NHSiH2NHSiH2] stands for a silazane ring of two Si. The surface is silicon nitride.", "what": "Exchange, which opens the ring. It breaks Si–Cl and Si–N, and makes Si–N and Si–Cl.", "about": "In area-selective deposition, unwanted growth often starts at a few sites or flaws of the surface that should stay bare. This is one first reaction at such a site, of a precursor, a fragment of one, an inhibitor, a co-reactant or a by-product. The second reactant is a small molecule that stands for one site of a surface, and its other groups only cap the bonds that would go on into the solid. It's free in the gas, so it lacks the solid's stiffness, crowding and neighbouring sites, and a cap that bends round and binds can set a value or a trend. Each molecule is taken as a monomer, though some dimerise, as many of Al's do. The entropies and rates are those of two free molecules, so they don't give a chance of sticking to a surface. The reaction was listed by rule, so the same pair may react faster in another way, and its molecules may never have been made. A complex may be held by a cap, and needn't be the lowest. Formulas show which atoms were joined at the start, and no multiple bonds.", "method": {"program": "PySCF 2.15.1, in Gaussian basis sets with density fitting. Elements beyond Kr have scalar-relativistic core potentials, and lighter ones no relativity.", "search": "The learned potential OrbMol-v2 searched each molecule's shapes, conformers and spins. It sought the path from random guesses with the bonds half made, and by drawing the free molecules together, and followed each saddle down on both sides. Isomers of one complex are taken to interconvert freely.", "structures": "The lowest few forms of each molecule and the lowest path's saddles were relaxed in ωB97X-D3(BJ), in def2-TZVP with def2-SVP on C and H. So were that path's intermediates, and the reactants' complex and the deepest one where the potential binds them by over 34 kJ/mol, in one whole spin. That functional also gave the harmonic vibrations (by finite differences), the dipoles, the Mayer bond orders and the Hirshfeld charges, whose free atoms are spherical, spin-restricted Hartree–Fock ones.", "energies": "Single points on those structures in def2-TZVPD, with no counterpoise correction. ωB97M-V is the main method, and each molecule has the spin that is lowest in it. Open shells are unrestricted, and so is a singlet saddle, pair's complex or molecule with a partly filled d shell, where ωB97X-D3(BJ) finds that lower. Those states were tested for stability only in that functional, from which the others start. The d⁰ molecules of Cr, Ru and Os were tested too, unless a doubt says otherwise, but are taken as open shells only where all four functionals prefer that by 8 kJ/mol or more, since exact exchange favours it. Other singlet molecules are restricted and untested. r²SCAN has no exact exchange, and usually puts barriers too low. Spin–orbit coupling is left out, but for the levels of free O, OH and halogen atoms, which are from separate first-order PBE0 runs in our DFT code.", "thermal_terms": "Ideal gases at 1 bar, of rigid rotors with unscaled harmonic vibrations, each in one conformer. The entropy of modes under about 100 cm⁻¹ is damped by Grimme's formula. All the methods share these terms.", "rates": "Transition-state theory from the free reactants over each saddle, with Eckart's tunnelling. That is in series with their meeting, as hard spheres 5 Å across, and with the products' parting, by detailed balance with such a meeting (or for a single product, with its falling apart at kT/h). They're forward rates, in the limit of high pressure, with any complex in a steady state. An error of 10 kJ/mol changes one eightfold at 300 °C. The shared entropies' error can be tenfold too, and isn't in the spread."}, "known_errors": ["Against measurements on small molecules, ωB97M-V missed three of our five marks. Its reaction enthalpies are off by 7 kJ/mol on average (8%) in 27 cases with no transition metal, which passed, and by 20 (24%) in 14 with one, which missed. Its 16 rates of abstraction are off threefold on average, which passed. Its 12 other rates are off twentyfold, and their changes between like cases by 106%, which missed. The worst are its only two of transition metals: Ti(NMe2)4 with NH3 is ten million times too slow, for no known reason, and Fe(CO)4 with H2, which changes spin, 20,000 times too fast. Its 20 activation energies are off by 7 kJ/mol (42%), which missed. In that order CCSD(T), which lacks that Ti case, is off by 6%, 16%, elevenfold, eightfold and 21%. Four more cases have no calculated rate. Nearly all the rates are of silanes and germanes, and none is of Mo, W, Ru, Rh or Ir, nor of an exchange between centres, a silylation, an addition to an oxo or a transfer of O.", "In 47 random cases with a rate, most of them small, a separate search from other random starts gave one over ten times higher in 1 (2%), by 300,000 times, and over ten times lower in 2.", "DFT refines only the potential's lowest saddle for a stage, unless that fails. ", "No site's model was checked against a measurement on a surface. So a small difference between two sites may be chance."], "molecules": {"SiCl3(CH2CH2CH3)": {"spin": "singlet", "reacting_bonds": ["Si–Cl 2.04 Å, order 1.20"], "charges_e": ["Si +0.36"], "dipole_D": 2.25, "symmetry_number": 1}, "cyclo[NHSiH2NHSiH2]": {"spin": "singlet", "reacting_bonds": ["Si–N 1.73 Å, order 1.05"], "charges_e": ["Si +0.42"], "dipole_D": 0.0, "symmetry_number": 4}, "SiCl2(CH2CH2CH3)(NHSiH2NHSiH2Cl)": {"spin": "singlet", "reacting_bonds": ["Si–N 1.71 Å, order 1.19", "Si–Cl 2.07 Å, order 1.10"], "charges_e": ["Si +0.40", "Si +0.39"], "dipole_D": 1.77, "symmetry_number": 1}}, "the_parted_bond_in_the_product": "Si–Cl 4.93 Å, order 0.00", "reaction_enthalpy_at_298_K_kJ_mol": {"ωB97M-V": -122.7, "PW6B95-D3(BJ)": -114.9, "PBE0-D3(BJ)": -124.5, "r²SCAN-D4": -122.3, "range": "9.6 kJ/mol, 8% of their mean size", "signs": "agree"}, "of_which_zero_point_kJ_mol": 6.7, "reaction_entropy_at_298_K_J_mol_K": -158.3, "ωB97M-V_reaction_free_energy_at_1_bar_kJ_mol": {"100 °C": -62.3, "200 °C": -44.7, "300 °C": -26.9, "400 °C": -9.1}, "paths": [{"whole_spin": "singlet", "tries": 208, "path": "The lowest found. A lower one may exist.", "stages": [{"saddle_between": "the reactants' complex and the product, by descents on the potential, whose saddle is like this one", "imaginary_mode_cm-1": "53i", "enthalpy_over_the_free_reactants_at_298_K_kJ_mol": {"ωB97M-V": 26.6, "PW6B95-D3(BJ)": 23.8, "PBE0-D3(BJ)": 21.4, "r²SCAN-D4": 31.9, "range": "10.5 kJ/mol, 41% of their mean size", "signs": "agree"}, "of_which_zero_point_kJ_mol": 9.7, "entropy_at_298_K_J_mol_K": -197.0, "parting": ["Si–Cl 2.43 Å, order 0.60", "Si–N 1.86 Å, order 0.78"], "forming": ["Si–N 1.82 Å, order 0.89", "Si–Cl 2.63 Å, order 0.37"], "charge_on_the_first_reactants_atoms_e": -0.18, "structure_Å": "C 0.00 0.00 0.00; H 0.92 -0.58 0.16; H -0.83 -0.53 0.49; H -0.21 0.02 -1.08; C 0.14 1.42 0.55; H 0.99 1.92 0.05; H 0.37 1.37 1.63; C -1.13 2.26 0.34; H -1.36 2.35 -0.73; H -1.99 1.78 0.84; Si -0.93 3.96 1.07; Cl 0.19 4.59 -0.99; Cl -2.31 5.44 0.84; Cl -1.45 3.35 3.10; N 0.61 4.69 1.72; H 1.30 3.93 1.70; Si 0.72 5.59 3.30; H 1.41 4.76 4.31; H -0.58 6.08 3.78; N 1.66 6.72 2.43; H 1.96 7.64 2.70; Si 1.35 6.12 0.80; H 0.47 7.10 0.13; H 2.60 5.79 0.11"}]}], "rates": {"°C": [100, 200, 300, 400], "log10_rate_constant_cm3_per_molecule_and_s": {"ωB97M-V": [-20.5, -19.5, -18.9, -18.5], "PW6B95-D3(BJ)": [-20.1, -19.2, -18.7, -18.2], "PBE0-D3(BJ)": [-19.7, -19.0, -18.4, -18.0], "r²SCAN-D4": [-21.2, -20.1, -19.4, -18.9], "range": [1.5, 1.1, 1.0, 0.9]}, "ωB97M-V_log10_chance_per_collision": [-10.9, -10.1, -9.5, -9.0], "ωB97M-V_limited_at_300_°C_by": "a saddle", "ωB97M-V_tunnelling_factor_at_the_highest_saddle": [1.0, 1.0, 1.0, 1.0]}, "doubts": ["Some of these results are doubtful; see the notes after them."], "notes_on_the_results": {"doubts": ["cyclo[NHSiH2NHSiH2] has an imaginary mode, of 164i cm⁻¹, which is counted as real. A lower structure may lie near.", "On the potential the singlet saddle's descent towards the reactants stops in a strained form, about 19 kJ/mol over them. The way between the two wasn't sought, so the barrier may be higher."]}, "run_times": ["search over shapes, conformers and spins, with the learned potential OrbMol-v2, 3 runs (10 to 24 atoms): 28 to 270 s each on 4 vCPUs (AMD EPYC).", "ωB97X-D3(BJ) relaxations and vibrations, and single points in four functionals, in PySCF, 2 runs (10 to 14 atoms): 187 to 528 s each on 8 vCPUs (AMD EPYC).", "ωB97X-D3(BJ) relaxations and vibrations, and single points in four functionals, in PySCF (24 atoms): 2,753 s on 16 vCPUs (AMD EPYC).", "search for a reaction's path, with the learned potential OrbMol-v2, 2 runs (24 atoms): 664 to 788 s each on 16 vCPUs (AMD EPYC, Intel Xeon).", "ωB97X-D3(BJ) saddle search and vibrations, and single points in four functionals, in PySCF (24 atoms): 3,182 s on 16 vCPUs (AMD EPYC)."]}